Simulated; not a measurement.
{"material": "amorphous Al₆₅Sc₂₂La₁₃ oxide", "family": "silicate, aluminate and oxynitride glasses", "design": {"Al": 65, "Mg": 0, "Sr": 0, "La": 13, "Y": 0, "Sc": 22, "Ta": 0, "Ti": 0, "nitrogen": 0}, "nominal_atomic_percent": {"Al": 26.0, "Sc": 8.8, "La": 5.2, "O": 60.0}, "method": "One small cell of this glass, which a learned potential quenched from the melt. r²SCAN in the DFT code relaxed the atoms without spin, in a cell whose volume the potential had set, and HSE06 was run on the result. A gap lies between a cell's highest filled and lowest empty levels at Γ, so tail and defect states count. The formation energy is from the elements' crystals and O₂ and N₂ molecules, with no correction. The quench is many orders of magnitude faster than any real melt's, and the glass has no hydrogen or pores, so a deposited film may be denser or lighter. This composition may crystallise or unmix when it is really melted.", "check_against_measurements": "None of these values has been checked against measurements.", "atoms_in_the_cell": {"Al": 21, "La": 4, "O": 48, "Sc": 7}, "shows_crystalline_order": false, "formation_energy_ev_per_atom": -3.331, "r2scan_gap_ev": 4.044, "hse06_gap_ev": 5.08, "relaxation": {"converged": true, "steps": 6, "energy_change_ev": -0.082, "largest_force_left_ev_per_angstrom": 0.02}, "structure_from_the_learned_potential": {"cubic_cell_side_angstrom": 9.994, "positions_angstrom": {"Al": [[1.805, 9.732, 2.754], [9.937, 9.608, 8.569], [3.24, 4.591, 2.712], [2.511, 2.028, 4.616], [4.561, 6.296, 7.44], [2.609, 0.505, 9.967], [2.175, 7.603, 9.008], [0.582, 5.421, 9.597], [2.651, 3.465, 9.837], [0.346, 5.577, 3.793], [8.006, 8.184, 3.835], [2.43, 7.138, 2.02], [9.471, 2.651, 7.628], [7.204, 4.86, 7.274], [7.813, 0.756, 2.776], [9.395, 7.768, 1.401], [6.944, 8.359, 6.642], [3.916, 1.872, 7.38], [7.861, 7.116, 9.32], [5.0, 4.258, 5.428], [9.853, 0.33, 5.405]], "La": [[7.349, 4.792, 3.019], [5.548, 8.372, 1.552], [4.436, 9.144, 4.91], [7.218, 1.879, 9.81]], "O": [[8.25, 6.194, 7.804], [0.899, 8.349, 2.16], [6.356, 3.707, 1.167], [0.418, 4.054, 8.122], [6.513, 0.006, 6.128], [4.739, 4.178, 3.681], [1.938, 5.826, 3.096], [6.211, 8.07, 3.747], [6.735, 4.709, 5.557], [8.133, 7.671, 5.571], [3.953, 1.266, 3.901], [3.214, 4.684, 8.728], [3.689, 0.151, 6.895], [9.403, 1.27, 8.74], [2.128, 3.261, 3.434], [3.827, 7.445, 8.544], [6.89, 8.487, 8.435], [1.136, 6.521, 8.063], [6.531, 6.581, 0.451], [3.229, 8.607, 2.825], [5.351, 7.609, 6.523], [2.523, 2.676, 6.272], [4.038, 6.145, 1.762], [9.497, 4.153, 3.202], [1.618, 9.297, 9.095], [2.816, 1.946, 8.96], [1.769, 6.676, 0.431], [8.862, 1.718, 1.753], [5.105, 2.711, 6.252], [6.927, 2.159, 3.826], [7.771, 3.233, 7.69], [1.856, 0.983, 1.508], [3.812, 5.376, 6.123], [8.638, 9.908, 4.184], [1.362, 0.559, 4.349], [6.242, 0.762, 1.788], [5.417, 1.372, 8.486], [5.758, 5.24, 8.194], [1.115, 3.965, 0.585], [9.143, 6.158, 0.429], [9.047, 6.765, 3.236], [0.629, 5.628, 5.528], [9.149, 8.44, 9.629], [0.011, 9.176, 6.805], [4.076, 9.572, 0.129], [3.736, 3.545, 1.258], [8.054, 8.826, 2.057], [9.297, 1.87, 6.043]], "Sc": [[5.159, 2.294, 2.634], [1.993, 4.639, 6.912], [9.735, 7.02, 6.636], [7.008, 1.926, 5.87], [4.947, 9.355, 8.276], [5.085, 5.104, 0.239], [0.542, 2.761, 2.109]]}}, "structure_relaxed_by_dft": {"cubic_cell_side_angstrom": 9.994, "positions_angstrom": {"Al": [[1.816, 9.731, 2.747], [9.944, 9.614, 8.554], [3.241, 4.592, 2.712], [2.525, 2.039, 4.607], [4.593, 6.33, 7.404], [2.596, 0.488, 9.965], [2.182, 7.591, 9.011], [0.592, 5.423, 9.605], [2.642, 3.439, 9.855], [0.34, 5.57, 3.796], [8.019, 8.183, 3.844], [2.431, 7.141, 2.034], [9.463, 2.649, 7.617], [7.186, 4.848, 7.276], [7.815, 0.764, 2.778], [9.397, 7.786, 1.388], [6.955, 8.391, 6.653], [3.937, 1.871, 7.395], [7.855, 7.104, 9.321], [4.995, 4.257, 5.431], [9.857, 0.349, 5.401]], "La": [[7.352, 4.799, 3.0], [5.543, 8.361, 1.551], [4.462, 9.163, 4.899], [7.217, 1.859, 9.802]], "O": [[8.252, 6.164, 7.81], [0.901, 8.351, 2.157], [6.342, 3.706, 1.165], [0.42, 4.04, 8.108], [6.537, 0.041, 6.154], [4.731, 4.16, 3.687], [1.938, 5.829, 3.105], [6.225, 8.087, 3.755], [6.721, 4.737, 5.555], [8.145, 7.689, 5.591], [3.962, 1.289, 3.888], [3.181, 4.642, 8.725], [3.698, 0.164, 6.884], [9.41, 1.273, 8.724], [2.104, 3.264, 3.432], [3.823, 7.431, 8.514], [6.865, 8.465, 8.45], [1.123, 6.52, 8.069], [6.54, 6.56, 0.474], [3.232, 8.601, 2.839], [5.364, 7.646, 6.505], [2.541, 2.698, 6.263], [4.043, 6.139, 1.76], [9.495, 4.145, 3.199], [1.616, 9.284, 9.084], [2.803, 1.931, 8.965], [1.788, 6.671, 0.44], [8.868, 1.722, 1.762], [5.135, 2.719, 6.275], [6.926, 2.16, 3.824], [7.76, 3.222, 7.677], [1.852, 0.987, 1.505], [3.811, 5.378, 6.135], [8.645, 9.91, 4.184], [1.368, 0.575, 4.341], [6.244, 0.768, 1.791], [5.395, 1.367, 8.523], [5.744, 5.249, 8.198], [1.1, 3.947, 0.593], [9.15, 6.163, 0.441], [9.046, 6.755, 3.249], [0.616, 5.638, 5.533], [9.139, 8.447, 9.612], [0.024, 9.185, 6.788], [4.05, 9.542, 0.124], [3.735, 3.54, 1.265], [8.055, 8.808, 2.059], [9.289, 1.886, 6.026]], "Sc": [[5.154, 2.297, 2.61], [1.998, 4.626, 6.933], [9.722, 7.005, 6.648], [7.014, 1.942, 5.857], [4.925, 9.355, 8.265], [5.082, 5.104, 0.233], [0.533, 2.752, 2.115]]}}, "run_times": ["a learned potential's quench at 7 K/ps in LAMMPS, 4 melts to a run, 4 runs (400 atoms): 2,613 to 4,777 s each on 4 vCPUs (AMD EPYC).", "a learned potential's quench of 6 small cells in LAMMPS (80 atoms): 295 s on 4 vCPUs (AMD EPYC).", "r²SCAN relaxation, 6 runs (80 atoms): 22 to 68 s each on 16 vCPUs (Intel Xeon).", "r²SCAN single point, 6 runs (80 atoms): 10 to 18 s each on 16 vCPUs (Intel Xeon).", "HSE06 single point, 6 runs (80 atoms): 17 to 36 s each on 16 vCPUs (Intel Xeon)."]}